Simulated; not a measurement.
{"stack": "amorphous Al₂O₃ on amorphous InGa₃Zn₂O₈", "model": "The clean cell has 270 atoms and is 11.0 × 11.0 Å in the plane. It repeats 14 Å of amorphous InGa₃Zn₂O₈ and 11 Å of amorphous Al₂O₃, with no vacuum. The periodic stack has 14 Å of amorphous InGa₃Zn₂O₈ and 11 Å of amorphous Al₂O₃, with two abrupt interfaces and no hydrogen. Both glasses were melted and quenched together, with walls to keep their cations from mixing, on the learned potential NEP89, and then annealed on the learned potential PET-MAD, while a restraint kept the layers from polarising along the normal. This one was chosen from 8 that r²SCAN relaxed, by their energies, gaps, built-in fields and odd coordinations. It was quenched as InGaZnO₄, and Ga then replaced half of the In, evenly in depth and on the sites with fewer neighbours. r²SCAN aged it by keeping whichever of 1022 local disturbances lowered it, and relaxed its atoms and its period at a fixed area. The glass rearranged on that replacement, with atoms moving by up to 2.2 Å, so a site may have other neighbours than in the InGaZnO₄ stack. It is one model of many possible local structures.", "method": "Plane-wave PAW DFT, with waves that fade out about a cutoff of 510 eV and end at 561, the one k-point (¼, ¼, ¼) and 0.01 eV of Gaussian smearing. The meta-GGA r²SCAN and the screened hybrid HSE06 each relaxed all the atoms, at a fixed lattice. A layer's band edges are calculated apart, in the same functional on a k-mesh, and lined up by the potential at its inner atoms. They are the bulk material's, and lack a thin layer's confinement, though a monolayer's are those of the lone sheet. A crystal's have r²SCAN's shift from spin–orbit coupling, which nothing else has, and a glass's lie in the tails of its bands. The edges of amorphous InGa₃Zn₂O₈ are the mean highest filled and lowest empty levels of 6 bulk cells of about 110 atoms. They lie in its bands' tails, lack spin–orbit coupling, and in HSE06 scatter by 0.08 and 0.06 eV. Learned potentials quenched those cells, which were picked from more for a low energy and a wide gap, and DFT relaxed them. The edges of amorphous Al₂O₃ are the mean highest filled and lowest empty levels of 6 bulk cells of about 110 atoms. They lie in its bands' tails, lack spin–orbit coupling, and in HSE06 scatter by 0.16 and 0.10 eV. Learned potentials quenched those cells, which were picked from more for a low energy and a wide gap, and DFT relaxed them.", "known_errors": "Against 36 measured valence offsets at insulators, HSE06 was 0.73 eV off on average (36% of their size), mostly too low. That missed our marks, but beat predicting no change between like cases. Against 21 measured barriers for electrons, counted from either edge of the channel, HSE06 was 0.62 eV off on average (19% of their size). That missed our marks, but beat predicting no change between like cases. Laboratories differ by over 1 eV on several of these pairs, and many samples have an interlayer that these stacks lack. So small an interface with a glass has a dipole of its own: over the unstrained models of SiO₂ on Si(001), HSE06's barrier for holes runs from 3.4 to 4.1 eV, a range of 18%.", "band_offsets": [{"at": "interface 1, amorphous InGa₃Zn₂O₈ under amorphous Al₂O₃", "from": "amorphous InGa₃Zn₂O₈", "into": "amorphous Al₂O₃", "barrier for holes, eV": {"HSE06": -0.26, "HISS": -0.2, "TASK": -0.15, "r²SCAN": -0.19}, "barrier for electrons, eV": {"HSE06": 2.84, "HISS": 2.9, "TASK": 3.56, "r²SCAN": 2.86}}, {"at": "interface 2, amorphous InGa₃Zn₂O₈ over amorphous Al₂O₃", "from": "amorphous InGa₃Zn₂O₈", "into": "amorphous Al₂O₃", "barrier for holes, eV": {"HSE06": -0.37, "HISS": -0.34, "TASK": -0.27, "r²SCAN": -0.34}, "barrier for electrons, eV": {"HSE06": 2.95, "HISS": 3.03, "TASK": 3.67, "r²SCAN": 3.0}}], "layers": [{"material": "amorphous InGa₃Zn₂O₈", "heights_angstrom": [0.0, 13.9], "bulk_gap_eV": {"HSE06": 2.86, "HISS": 3.81, "TASK": 2.71, "r²SCAN": 1.71}, "HSE06's slope of an electron's energy along z, eV/nm, by a fit that is drawn towards zero where the sites scatter": -0.06}, {"material": "amorphous Al₂O₃", "heights_angstrom": [13.9, 25.3], "bulk_gap_eV": {"HSE06": 5.44, "HISS": 6.51, "TASK": 6.12, "r²SCAN": 4.37}, "HSE06's slope of an electron's energy along z, eV/nm, by a fit that is drawn towards zero where the sites scatter": 0.17}], "this_cell's_own_gap_at_its_k_point_eV": {"HSE06": 3.46, "HISS": 4.4, "TASK": 3.43, "r²SCAN": 2.35}, "structure_in_HSE06": {"lattice_angstrom": [[11.0, 0.0, 0.0], [0.0, 11.0, 0.0], [0.0, 0.0, 25.35]], "symbols": ["Ga", "Ga", "Ga", "Ga", "Ga", "Ga", "Ga", "Ga", "Ga", "Ga", "Ga", "Ga", "Ga", "Ga", "Ga", "Ga", "Ga", "Ga", "Ga", "Ga", "In", "In", "In", "Ga", "Ga", "In", "In", "Ga", "Ga", "Ga", "In", "Ga", "In", "Ga", "Ga", "In", "Ga", "In", "Ga", "In", "Zn", "Zn", "Zn", "Zn", "Zn", "Zn", "Zn", "Zn", "Zn", "Zn", "Zn", "Zn", "Zn", "Zn", "Zn", "Zn", "Zn", "Zn", "Zn", "Zn", "O", "O", "O", "O", "O", "O", "O", "O", "O", "O", "O", "O", "O", "O", "O", "O", "O", "O", "O", "O", "O", "O", "O", "O", "O", "O", "O", "O", "O", "O", "O", "O", "O", "O", "O", "O", "O", "O", "O", "O", "O", "O", "O", "O", "O", "O", "O", "O", "O", "O", "O", "O", "O", "O", "O", "O", "O", "O", "O", "O", "O", "O", "O", "O", "O", "O", "O", "O", "O", "O", "O", "O", "O", "O", "O", "O", "O", "O", "O", "O", "Al", "Al", "Al", "Al", "Al", "Al", "Al", "Al", "Al", "Al", "Al", "Al", "Al", "Al", "Al", "Al", "Al", "Al", "Al", "Al", "Al", "Al", "Al", "Al", "Al", "Al", "Al", "Al", "Al", "Al", "Al", "Al", "Al", "Al", "Al", "Al", "Al", "Al", "Al", "Al", "Al", "Al", "Al", "Al", "Al", "Al", "Al", "Al", "Al", "Al", "Al", "Al", "O", "O", "O", "O", "O", "O", "O", "O", "O", "O", "O", "O", "O", "O", "O", "O", "O", "O", "O", "O", "O", "O", "O", "O", "O", "O", "O", "O", "O", "O", "O", "O", "O", "O", "O", "O", "O", "O", "O", "O", "O", "O", "O", "O", "O", "O", "O", "O", "O", "O", "O", "O", "O", "O", "O", "O", "O", "O", "O", "O", "O", "O", "O", "O", "O", "O", "O", "O", "O", "O", "O", "O", "O", "O", "O", "O", "O", "O"], "positions_angstrom": [[0.85, 8.76, 7.79], [9.49, 7.91, 9.93], [4.44, 6.36, 11.77], [1.25, 4.83, 4.07], [5.54, 5.24, 0.95], [5.45, 4.83, 8.95], [9.86, 9.1, 12.85], [1.08, 1.53, 12.8], [8.37, 3.94, 0.22], [3.86, 9.78, 8.66], [6.2, 1.85, 13.42], [2.2, 8.28, 11.91], [4.43, 1.92, 8.44], [6.75, 8.24, 13.55], [10.28, 0.39, 3.13], [2.82, 2.02, 3.45], [5.47, 2.46, 5.56], [3.08, 3.35, 10.84], [6.04, 2.1, 2.61], [10.7, 8.09, 3.96], [9.11, 9.57, 6.71], [7.28, 10.01, 3.47], [2.43, 3.87, 6.51], [4.6, 8.85, 5.96], [9.46, 0.94, 14.58], [10.97, 6.19, 1.23], [2.53, 3.9, 0.4], [9.58, 9.08, 0.92], [6.3, 10.82, 7.38], [0.37, 2.74, 9.22], [9.16, 2.61, 11.69], [3.44, 7.34, 0.98], [7.8, 4.97, 6.21], [5.61, 7.29, 3.32], [3.84, 9.88, 3.45], [8.04, 2.21, 8.5], [8.3, 1.51, 5.21], [6.17, 7.82, 8.78], [9.59, 10.95, 9.81], [0.72, 5.4, 11.21], [2.86, 6.7, 8.71], [2.8, 7.14, 4.29], [6.29, 0.25, 10.56], [3.69, 0.14, 12.54], [8.68, 3.67, 3.28], [7.53, 0.3, 0.7], [4.13, 4.13, 13.78], [8.3, 6.41, 2.77], [1.43, 9.69, 1.89], [4.8, 5.86, 6.42], [10.93, 2.88, 1.65], [1.59, 10.34, 5.12], [1.94, 0.05, 10.37], [10.74, 6.34, 6.59], [3.58, 0.68, 0.67], [8.78, 5.13, 9.24], [10.69, 2.91, 5.87], [4.77, 4.58, 3.91], [7.84, 6.31, 11.75], [1.49, 0.61, 7.77], [2.34, 0.96, 16.05], [7.51, 5.61, 14.81], [0.37, 9.84, 3.59], [6.63, 1.16, 6.11], [6.28, 0.35, 2.19], [1.49, 7.97, 18.24], [7.24, 8.0, 3.1], [0.58, 10.3, 6.7], [0.97, 5.15, 25.01], [8.22, 1.02, 10.58], [6.06, 2.92, 20.13], [10.11, 8.84, 8.48], [5.09, 6.41, 23.42], [2.98, 9.8, 11.35], [7.12, 3.99, 9.06], [9.87, 7.8, 2.32], [8.97, 10.54, 2.14], [1.6, 3.96, 9.86], [7.6, 4.79, 19.09], [1.51, 7.72, 1.17], [2.04, 9.52, 8.92], [0.86, 4.3, 15.89], [1.99, 0.06, 13.52], [8.5, 7.85, 12.97], [4.48, 3.3, 9.65], [5.71, 2.45, 22.84], [0.94, 6.74, 3.89], [0.33, 0.99, 1.73], [6.69, 4.6, 24.83], [10.06, 6.24, 10.38], [2.95, 8.92, 5.01], [7.58, 1.91, 24.86], [8.94, 5.5, 1.15], [0.27, 9.9, 0.27], [4.04, 2.45, 6.74], [5.78, 3.19, 1.2], [9.32, 3.78, 23.94], [6.75, 6.38, 17.18], [10.03, 0.48, 23.87], [10.0, 1.83, 4.28], [5.54, 1.36, 15.13], [9.79, 9.48, 11.0], [2.1, 6.91, 10.64], [5.48, 9.7, 9.62], [0.67, 5.65, 13.31], [8.05, 2.1, 13.62], [0.57, 1.91, 20.24], [4.0, 10.94, 22.48], [3.27, 10.12, 1.74], [7.09, 9.18, 7.23], [2.19, 9.75, 20.59], [8.19, 4.45, 12.15], [10.35, 7.29, 15.34], [7.86, 9.36, 0.22], [8.3, 8.22, 16.1], [2.96, 2.3, 1.67], [10.31, 1.07, 12.82], [4.11, 3.48, 24.41], [0.63, 8.33, 13.0], [2.15, 0.56, 24.69], [5.98, 5.52, 2.78], [8.09, 0.38, 15.92], [1.89, 6.26, 21.92], [1.1, 0.41, 22.27], [3.56, 6.8, 19.77], [2.86, 0.36, 4.14], [0.51, 4.7, 5.82], [8.98, 2.86, 1.6], [3.15, 0.73, 8.88], [-0.02, 3.55, 12.07], [7.28, 2.45, 3.94], [4.22, 8.04, 7.77], [0.71, 9.66, 16.04], [9.54, 4.03, 14.6], [5.61, 7.19, 0.7], [5.17, 0.86, 24.9], [4.4, 1.95, 17.67], [6.08, 6.91, 12.42], [3.68, 8.21, 21.87], [0.95, 2.48, 7.45], [3.87, 10.48, 20.67], [1.82, 8.16, 21.53], [5.76, 2.59, 24.77], [1.4, 3.04, 21.24], [5.23, 1.56, 19.21], [9.99, 9.0, 15.94], [4.11, 9.35, 16.74], [1.13, 8.4, 24.77], [0.15, 4.06, 13.84], [6.47, 10.07, 19.39], [5.0, 7.84, 20.62], [10.72, 10.19, 22.58], [2.56, 5.14, 15.87], [7.39, 4.43, 17.37], [0.44, 0.76, 25.22], [9.56, 5.07, 18.95], [6.64, 8.22, 16.75], [7.71, 9.59, 21.88], [6.67, 1.82, 21.48], [6.65, 5.78, 23.44], [6.24, 4.7, 20.53], [0.13, 5.84, 21.53], [2.94, 6.98, 18.15], [4.83, 2.7, 16.18], [8.96, 4.22, 22.15], [4.29, 7.93, 23.47], [9.56, 10.27, 19.34], [2.05, 10.48, 15.16], [0.72, 7.07, 14.29], [0.09, 3.97, 24.06], [9.87, 3.57, 16.38], [1.51, 2.52, 15.82], [2.57, 0.83, 23.04], [7.34, 6.84, 18.94], [3.03, 5.5, 20.82], [1.28, 4.35, 18.34], [9.33, 7.48, 23.54], [6.5, 10.84, 15.33], [7.84, 4.09, 13.84], [3.76, 7.5, 14.83], [6.65, 8.2, 25.05], [8.79, 6.5, 15.74], [8.06, 1.22, 17.48], [2.78, 1.03, 17.91], [5.47, 10.82, 23.51], [1.21, 9.63, 17.77], [8.53, 1.37, 23.46], [0.03, 1.82, 18.53], [10.84, 7.45, 18.96], [1.08, 0.16, 20.47], [4.22, 3.39, 22.66], [5.9, 5.79, 15.64], [5.33, 1.02, 12.08], [7.66, 7.12, 24.02], [5.12, 7.21, 5.14], [9.09, 6.88, 19.08], [0.9, 8.84, 23.03], [0.73, 4.48, 2.34], [6.63, 0.62, 18.34], [0.99, 0.22, 18.58], [10.54, 10.34, 20.77], [2.66, 5.31, 17.61], [8.61, 10.67, 4.96], [1.37, 2.8, 14.05], [8.17, 2.88, 16.96], [9.65, 3.22, 9.54], [0.28, 7.51, 20.68], [5.46, 9.16, 24.13], [2.96, 8.03, 24.63], [9.06, 5.19, 16.94], [3.49, 0.94, 19.67], [9.87, 4.71, 20.68], [10.28, 9.13, 18.11], [10.34, 7.71, 24.98], [5.87, 4.13, 16.49], [6.01, 3.66, 13.7], [6.05, 6.44, 20.1], [0.26, 0.88, 9.71], [5.81, 0.47, 20.62], [9.46, 0.83, 18.48], [1.64, 2.58, 17.77], [9.87, 6.04, 22.76], [1.97, 4.26, 20.07], [6.3, 6.01, 7.66], [9.73, 10.03, 14.44], [4.22, 5.71, 15.03], [3.09, 5.21, 4.66], [10.42, 3.49, 18.2], [10.57, 1.91, 15.88], [4.11, 7.64, 17.02], [5.41, 9.75, 4.38], [1.75, 2.96, 4.57], [4.81, 9.36, 19.64], [8.07, 10.1, 20.22], [2.77, 2.45, 22.25], [6.34, 8.61, 21.58], [9.18, 5.72, 7.47], [4.65, 2.55, 3.86], [0.22, 5.74, 18.6], [3.33, 3.44, 15.52], [7.77, 7.32, 9.97], [8.75, 2.85, 6.5], [5.9, 4.26, 5.62], [7.27, 4.88, 22.03], [6.12, 1.17, 8.7], [3.58, 4.66, 12.05], [8.68, 5.24, 4.31], [1.32, 7.07, 7.48], [7.2, 0.11, 22.84], [2.96, 10.2, 17.64], [8.34, 2.35, 21.98], [0.56, 2.6, 25.06], [2.45, 1.75, 11.52], [2.12, 6.81, 15.28], [4.46, 4.6, 21.39], [3.92, 7.82, 2.75], [3.68, 5.47, 1.11], [3.61, 5.09, 7.74], [3.41, 9.3, 15.1], [5.79, 7.61, 15.11], [8.86, 0.26, 8.1], [5.78, 9.8, 16.53], [4.53, 10.43, 6.98], [6.58, 10.03, 13.8], [10.02, 8.02, 5.63], [4.86, 6.3, 9.97], [9.19, 9.07, 22.71], [3.5, 7.46, 12.99], [0.5, 3.99, 22.39], [6.93, 8.54, 18.48]]}, "run_times": ["r²SCAN relaxation (270 atoms): 85 s on 16 vCPUs (AMD EPYC).", "r²SCAN single point with a search for lower states in the DFT code (270 atoms): 137 s on 16 vCPUs (AMD EPYC).", "HSE06 relaxation (270 atoms): 25 s on one H200.", "HSE06 single point with a search for lower states in the DFT code (270 atoms): 588 s on 32 vCPUs (AMD EPYC).", "HISS single point with a search for lower states in the DFT code (270 atoms): 559 s on 32 vCPUs (AMD EPYC).", "TASK single point with a search for lower states in the DFT code (270 atoms): 145 s on 16 vCPUs (AMD EPYC)."]}